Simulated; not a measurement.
{"material": "F-43m GaN(110) on Fm-3m PbSe(110)", "family": "junctions of semiconductors and insulators", "design": {"substrate": "PbSe", "film": "GaN F-43m", "fit": 1}, "method": "One abrupt interface between two stoichiometric slabs in vacuum, at 0 K, with the film strained to the substrate. Indices are on the axes of each space group's standard setting. Each crystal was relaxed beforehand in r²SCAN+rVV10 in VASP. The learned potential PET-MAD ranked its faces and endings, and with D3 chose the arrangement, and but for magnetic metals and some other magnets set the film's thinning and inner displacements and each slab's far face, which DFT holds as they are. r²SCAN+rVV10 in our DFT code (PAW, 480 eV, dipole correction) relaxed up to 6 Å on each side of the interface, and the same atoms of each slab alone, for up to three pairs of endings. The values are those of the pair with the highest work of separation less the cost of its two cuts, which is the potential's less what the bare slabs gain in DFT. Band edges are those of the unstrained bulk crystals in HSE06, plus any spin–orbit shift, lined up by the atoms' potentials in each slab's middle, and followed to the interface along any field there. The spin–orbit shifts of PbSe are HSE06's own, on that build. They're how far the whole zone's edges move, against the mean potential, when the coupling is turned on. The spin–orbit shifts of GaN are from r²SCAN in VASP.", "check_against_measurements": {"summary": "The valence offsets were compared with published measurements on 103 pairs, whatever face was measured, and the conduction offsets on 40, many of them derived from measured gaps. They were 0.91 and 0.93 eV off (root mean square). Half of the valence offsets were within 0.38 eV, but 19 missed by over 1 eV, and the worst by 3.9 eV. Sorted afterwards, those with a face that is said to be made neutral by a partly filled plane, or with a warning of a field, did no better than predicting no change, and those with a gap of over 6 eV were about 1.2 eV off. The work and the dipole are unchecked. About a fifth of the library was added after this comparison: most of its magnets, ordered alloys and semimetals, every crystal of over 24 atoms, and those with Pr, Nd or a noble gas.", "properties": {"valence offset": {"bar": "missed, with a mean error in a change of 0.92 eV, against a bar of 0.35 and 1.76 for predicting no change", "least_change_taken_as_resolved": "0.95 eV"}, "conduction offset": {"bar": "missed, with a mean error in a change of 0.70 eV, against a bar of 0.35 and 1.42 for predicting no change", "least_change_taken_as_resolved": "0.95 eV"}}}, "known_limit": "Our DFT code often warns that a k-mesh, which is shifted off Γ, lacks the crystal's symmetry. For 107 bulk crystals with that warning, the HSE06 gaps were within 0.1 eV of VASP's. Its effect on the slabs is untested.", "warnings": ["Nothing tests how far the two crystals would react in time, or whether this interface could be grown. Other faces, endings or oxygen contents can give very different values."], "caution": "Some of these results are doubtful; see the notes after them.", "substrate": {"formula": "PbSe", "space_group": "Fm-3m", "lattice_lengths_A": [6.145, 6.145, 6.145], "face": "(110)", "cells_in_the_ending": 1, "outer_planes_before_relaxing": "PbSe, PbSe at 2.2 Å", "on_the_relaxed_bare_face": "each element's outermost atom lies at a depth of 0.0 Å for Se and 0.1 Å for Pb", "hse06_gap_eV": 0.15, "r2scan_rvv10_gap_without_spin_orbit_coupling_eV": 0.57, "spin_orbit_coupling_included": true, "bare_ionisation_energy_eV": 4.69, "bare_electron_affinity_eV": 4.53}, "film": {"formula": "GaN", "space_group": "F-43m", "lattice_lengths_A": [4.497, 4.497, 4.497], "face": "(110)", "cells_in_the_ending": 1, "outer_planes_before_relaxing": "GaN, GaN at 1.6 Å", "on_the_relaxed_bare_face": "each element's outermost atom lies at a depth of 0.0 Å for N and 0.2 Å for Ga", "note": "The lattice lengths are the unstrained crystal's, and the bare levels the strained film's.", "hse06_gap_eV": 3.0, "r2scan_rvv10_gap_without_spin_orbit_coupling_eV": 2.14, "spin_orbit_coupling_included": true, "bare_ionisation_energy_eV": 6.62, "bare_electron_affinity_eV": 3.62}, "fit": "2 cells of GaN(110) on 1 of PbSe(110), with [001] along [1-10], in 26.7 Å² and 70 atoms; the film is strained by −3.4% and −3.4% in the plane and +2.1% along its normal", "values": {"valence_offset_eV": -1.32, "conduction_offset_eV": 1.53, "work_of_separation_J_per_m2": 1.26, "shortest_distance_across_A": 2.43, "interface_dipole_eV": 0.62, "alignment": "straddling (type I), with the lower conduction edge in PbSe and the higher valence edge in PbSe"}, "standard_errors": {}, "definitions": {"valence_offset_eV": "The film's valence edge less the substrate's.", "conduction_offset_eV": "The film's conduction edge less the substrate's.", "work_of_separation_J_per_m2": "The energy to part the interface into two relaxed slabs, with the film still strained.", "shortest_distance_across_A": "The shortest distance between an atom of the substrate and one of the film.", "interface_dipole_eV": "How far joining raises the film's levels against the substrate's, from where a common vacuum level puts them."}, "search": ["the learned potential PET-MAD, with D3's dispersion, relaxed 32 placings, and has a work of separation of 1.24 J/m² for this one", "PbSe ends, before relaxing and in one cell of its face, in PbSe, PbSe at 2.2 Å", "GaN ends, before relaxing and in one cell of its face, in GaN, GaN at 1.6 Å"], "other_endings": [], "bonding": "shortest distance across 2.43 Å (Ga–Se, the film's atom first); contacts within 1.17 times their covalent radii and 0.7 Å of both atoms' shortest: Ga–Se 3.7 per nm² at 2.43 Å, N–Pb 3.7 per nm² at 2.48 Å, Ga–Pb 3.7 per nm² at 2.86 Å", "structure": {"cell_A": [[4.345, 0.0, 0.0], [0.0, 6.145, 0.0], [0.0, 0.0, 56.0]], "symbols": "Pb Se Pb Se Pb Se Pb Se Pb Se Pb Se Pb Se Pb Se Pb Se Pb Se Pb Se Ga N Ga N Ga N Ga N Ga N Ga N Ga N Ga N Ga N Ga N Ga N Ga N Ga N Ga N Ga N Ga N Ga N Ga N Ga N Ga N Ga N Ga N Ga N Ga N", "substrate_atoms": 22, "positions_from_the_learned_potential_A": [[0.0, 0.2, 7.29], [4.34, 2.99, 7.25], [2.17, 3.08, 9.2], [2.17, 6.14, 9.22], [0.0, 0.03, 11.61], [0.0, 3.04, 11.61], [2.17, 3.07, 13.69], [2.17, 0.0, 13.69], [0.0, 0.0, 15.86], [0.0, 3.07, 15.86], [2.17, 3.07, 18.03], [2.17, 0.0, 18.03], [0.0, 0.0, 20.21], [0.0, 3.07, 20.21], [2.17, 3.07, 22.38], [2.17, 0.0, 22.38], [4.19, 0.0, 24.59], [0.02, 3.07, 24.46], [2.01, 3.09, 26.71], [2.07, 0.02, 26.81], [3.59, 6.01, 29.13], [4.33, 3.15, 28.67], [3.51, 4.74, 48.5], [0.11, 0.13, 48.75], [1.14, 3.21, 47.11], [2.25, 4.74, 47.06], [3.31, 4.74, 45.43], [0.09, 3.21, 45.45], [1.13, 3.21, 43.83], [2.26, 4.74, 43.83], [3.3, 4.74, 42.21], [0.08, 3.21, 42.21], [1.13, 0.14, 40.58], [2.26, 4.74, 40.58], [3.3, 4.74, 38.96], [0.08, 0.14, 38.96], [1.13, 3.21, 37.34], [2.26, 4.74, 37.33], [3.3, 4.74, 35.72], [0.09, 3.21, 35.7], [1.13, 3.21, 34.08], [2.26, 4.74, 34.09], [3.31, 4.71, 32.47], [0.13, 3.21, 32.4], [1.25, 3.19, 30.75], [2.27, 4.79, 30.81], [3.51, 1.67, 48.5], [0.11, 3.21, 48.75], [1.14, 0.13, 47.11], [2.25, 1.67, 47.06], [3.31, 1.67, 45.43], [0.09, 0.14, 45.45], [1.13, 0.14, 43.83], [2.26, 1.67, 43.83], [3.3, 1.67, 42.21], [0.08, 0.14, 42.21], [1.13, 3.21, 40.58], [2.26, 1.67, 40.58], [3.3, 1.67, 38.96], [0.08, 3.21, 38.96], [1.13, 0.14, 37.34], [2.26, 1.67, 37.33], [3.3, 1.68, 35.72], [0.07, 0.13, 35.73], [1.15, 0.14, 34.16], [2.26, 1.68, 34.1], [3.31, 1.71, 32.46], [0.03, 0.13, 32.57], [1.26, 0.16, 31.18], [2.29, 1.63, 30.83]], "relaxed_positions_A": [[0.0, 0.2, 7.29], [4.34, 2.99, 7.25], [2.17, 3.08, 9.2], [2.17, 6.14, 9.22], [0.0, 0.03, 11.61], [0.0, 3.04, 11.61], [2.17, 3.07, 13.69], [2.17, 0.0, 13.69], [0.0, 0.0, 15.86], [0.0, 3.07, 15.86], [2.17, 3.07, 18.03], [2.17, 0.0, 18.03], [0.0, 0.0, 20.21], [0.0, 3.07, 20.21], [2.17, 3.07, 22.38], [2.17, 0.0, 22.38], [4.19, -0.03, 24.55], [0.02, 3.09, 24.48], [2.02, 3.06, 26.7], [2.08, -0.01, 26.83], [3.62, 5.97, 29.09], [4.33, 3.13, 28.68], [3.51, 4.74, 48.51], [0.12, 0.14, 48.76], [1.15, 3.21, 47.12], [2.26, 4.75, 47.08], [3.32, 4.75, 45.44], [0.1, 3.21, 45.47], [1.14, 3.21, 43.84], [2.26, 4.75, 43.84], [3.31, 4.75, 42.22], [0.09, 3.21, 42.22], [1.14, 0.14, 40.6], [2.26, 4.75, 40.6], [3.31, 4.75, 38.97], [0.09, 0.14, 38.97], [1.14, 3.21, 37.35], [2.26, 4.75, 37.35], [3.31, 4.74, 35.72], [0.1, 3.21, 35.72], [1.13, 3.21, 34.08], [2.26, 4.74, 34.1], [3.31, 4.71, 32.46], [0.13, 3.22, 32.41], [1.25, 3.19, 30.75], [2.27, 4.8, 30.82], [3.51, 1.67, 48.51], [0.12, 3.21, 48.76], [1.15, 0.14, 47.12], [2.26, 1.67, 47.08], [3.32, 1.67, 45.44], [0.1, 0.14, 45.47], [1.14, 0.14, 43.84], [2.26, 1.68, 43.84], [3.31, 1.67, 42.22], [0.09, 0.14, 42.22], [1.14, 3.21, 40.6], [2.26, 1.68, 40.6], [3.31, 1.67, 38.97], [0.09, 3.21, 38.97], [1.14, 0.14, 37.35], [2.26, 1.68, 37.35], [3.31, 1.68, 35.73], [0.08, 0.14, 35.75], [1.15, 0.14, 34.15], [2.27, 1.68, 34.11], [3.31, 1.71, 32.46], [0.04, 0.14, 32.57], [1.24, 0.16, 31.14], [2.29, 1.63, 30.84]], "largest_force_eV_per_A": 0.068}, "notes_on_the_results": {"warnings": ["Spin–orbit coupling may close or invert PbSe's gap, so its edges may be out by a few tenths of an eV.", "The comparison with measurements had no search of the whole zone, and took every spin–orbit shift from r²SCAN, so it doesn't test how the edges of PbSe are found here."]}, "run_times": ["structure search with the learned potential PET-MAD and D3 (70 atoms): 189 s on 16 vCPUs (AMD EPYC).", "r²SCAN+rVV10 potentials and edges of a bulk crystal in our DFT code, 2 runs (2 atoms): 4 to 6 s each on 16 vCPUs (AMD EPYC).", "HSE06 band edges of a bulk crystal in our DFT code, 2 runs (2 atoms): 4 to 6 s each on 16 vCPUs (AMD EPYC).", "r²SCAN+rVV10 relaxation of a slab in our DFT code, 3 runs (22 to 70 atoms): 35 to 520 s each on 16 vCPUs (AMD EPYC, Intel Xeon).", "r²SCAN+rVV10 single point of a slab in our DFT code, 3 runs (22 to 70 atoms): 16 to 125 s each on 16 vCPUs (AMD EPYC).", "HSE06 band edges of PbSe, at listed points and over the zone, in our DFT code (2 atoms): 9 s on 16 vCPUs (Intel Xeon).", "HSE06 band edges of PbSe over the zone, without and with spin–orbit coupling, each started from r²SCAN, in our DFT code (2 atoms): 41 s on 16 vCPUs (Intel Xeon).", "HSE06 band edges of GaN, at listed points and over the zone, in our DFT code (2 atoms): 10 s on 16 vCPUs (Intel Xeon)."]}